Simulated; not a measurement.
{"formula": "Na2CdO2", "space_group": "P2_1/c", "property": "Bader charges", "method": {"name": "r²SCAN, with Bader's analysis of the density", "program": "our DFT code", "known_error": "In our tests on over 100 crystals, our DFT code's and VASP's mean charges of an element differed by 0.01 e in the median, and by about 0.3 e at most, in perchlorates, where our DFT code's match a calculation with all the electrons."}, "notes": ["Sites are numbered by element in the order of the structure's list, and are given only where an element's atoms differ by 0.05 e or more.", "A Bader charge is not an oxidation state: in a salt it's usually smaller, and in an alloy it also counts how the atoms share the space.", "Our own script averages the atoms' charges, and gives any maximum of the density on a bond between two like atoms of a non-metal or metalloid to those atoms.", "The remaining notes are on the crystal's structure and ground state.", "The gap of an oxide of Zn, Cd, In or tetravalent Sn in r²SCAN is often half the real one."], "caution": "The crystal's structure or ground state is in some doubt; see the notes after the results.", "values": {"mean_charges_e": {"Na": 0.85, "Cd": 1.05, "O": -1.38}, "charges_of_unlike_sites_e": {"O1": -1.43, "O2": -1.32}, "mean_basin_volumes_Å3": {"Na": 9.3, "Cd": 19.1, "O": 19.0}}, "structure": {"cell": {"a": 8.243, "b": 6.346, "c": 5.791, "beta": 88.98}, "sites": [["Na", "4e", 0.0013, 0.2519, 0.0069], ["Na", "4e", 0.3521, 0.6301, 0.9589], ["Cd", "4e", 0.3411, 0.1053, 0.9003], ["O", "4e", 0.1335, 0.5167, 0.237], ["O", "4e", 0.4611, 0.1242, 0.2292]], "relaxed_in": "r²SCAN", "starting_structure": "a guess, made by putting other elements into another crystal's structure, and relaxing or resizing it with learned potentials"}, "ground_state": {"method": "r²SCAN", "program": "our DFT code", "energy_above_hull_meV_per_atom": 37, "magnetic_order": "none"}, "notes_on_the_results": {"notes": ["The remaining notes are on the crystal's structure and ground state.", "The crystal lies 37 meV per atom above another structure of this formula, one from our own calculations in space group C2/c."]}, "run_times": {"this_property": ["Our DFT code, r²SCAN single point with Bader charges (20 atoms, 140 k-points): 11 s on 16 vCPUs (Intel Xeon)."]}}